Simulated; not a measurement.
{"material": "Pnma Ca₂Sn(101) on R3m Ga₃PO₇(11-20)", "family": "junctions of semiconductors and insulators", "design": {"substrate": "Ga3PO7", "film": "Ca2Sn", "fit": 1}, "method": "One abrupt interface between two stoichiometric slabs in vacuum, at 0 K, with the film strained to the substrate. Indices are on the axes of each space group's standard setting. Each crystal was relaxed beforehand in r²SCAN+rVV10 in VASP. The learned potential PET-MAD ranked its faces and endings, and with D3 chose the arrangement, and but for magnetic metals and some other magnets set the film's thinning and inner displacements and each slab's far face, which DFT holds as they are. r²SCAN+rVV10 in our DFT code (PAW, 480 eV, dipole correction) relaxed up to 6 Å on each side of the interface, and the same atoms of each slab alone, for up to three pairs of endings. The values are those of the pair with the highest work of separation less the cost of its two cuts, which is the potential's less what the bare slabs gain in DFT. That pair's bare substrate is then looked up in a table, made once beforehand, of the slabs that this library's calculations relaxed for the same cut of that face. The lowest in the same cell and on the same k-mesh is taken, unless one on another mesh, or in a smaller cell that tiles this one, is clearly lower. Any with more paired anions is passed over. The table's slab is run as it stands, in this cell and on this k-mesh, and here it's 0.24 J/m² lower than the search's own. So the work of separation, the substrate's bare levels and the dipole are that slab's. The bare film is the search's own, and may not be its lowest. The field that carries the joined cell's band edges to the interface is still fitted with the search's own slab. Band edges are those of the unstrained bulk crystals in HSE06, plus any spin–orbit shift, lined up by the atoms' potentials in each slab's middle, and followed to the interface along any field there. The spin–orbit shifts of Ga₃PO₇ and Ca₂Sn are from r²SCAN in VASP. For Ca₂Sn, VASP's first run ended with a residual of over 0.02 in its density, so the shifts are a second's, which left the kinetic energy's density unmixed.", "check_against_measurements": {"summary": "The valence offsets were compared with published measurements on 103 pairs, whatever face was measured, and the conduction offsets on 40, many of them derived from measured gaps. They were 0.91 and 0.93 eV off (root mean square). Half of the valence offsets were within 0.38 eV, but 19 missed by over 1 eV, and the worst by 3.9 eV. Sorted afterwards, those with a face that is said to be made neutral by a partly filled plane, or with a warning of a field, did no better than predicting no change, and those with a gap of over 6 eV were about 1.2 eV off. The work and the dipole are unchecked. About a fifth of the library was added after this comparison: most of its magnets, ordered alloys and semimetals, every crystal of over 24 atoms, and those with Pr, Nd or a noble gas.", "properties": {"valence offset": {"bar": "missed, with a mean error in a change of 0.92 eV, against a bar of 0.35 and 1.76 for predicting no change", "least_change_taken_as_resolved": "0.95 eV"}, "conduction offset": {"bar": "missed, with a mean error in a change of 0.70 eV, against a bar of 0.35 and 1.42 for predicting no change", "least_change_taken_as_resolved": "0.95 eV"}}}, "warnings": ["Nothing tests how far the two crystals would react in time, or whether this interface could be grown. Other faces, endings or oxygen contents can give very different values."], "caution": "Some of these results are doubtful; see the notes after them.", "substrate": {"formula": "Ga3PO7", "space_group": "R3m", "lattice_lengths_A": [7.89, 7.89, 6.735], "face": "(11-20)", "cells_in_the_ending": 1, "outer_planes_before_relaxing": "Ga, O₂ at 1.0 Å, GaPO₃ at 2.4 Å", "on_the_relaxed_bare_face": "each element's outermost atom lies at a depth of 0.0 Å for O, 0.4 Å for Ga and 1.7 Å for P", "hse06_gap_eV": 5.47, "r2scan_rvv10_gap_without_spin_orbit_coupling_eV": 4.2, "spin_orbit_coupling_included": true, "bare_ionisation_energy_eV": 8.57, "bare_electron_affinity_eV": 3.1}, "film": {"formula": "Ca2Sn", "space_group": "Pnma", "lattice_lengths_A": [7.907, 5.04, 9.531], "face": "(101)", "cells_in_the_ending": 1, "outer_planes_before_relaxing": "CaSn, Ca at 0.4 Å, Ca at 0.8 Å, Sn at 1.3 Å", "on_the_relaxed_bare_face": "each element's outermost atom lies at a depth of 0.0 Å for Ca and 0.3 Å for Sn", "note": "The lattice lengths are the unstrained crystal's, and the bare levels the strained film's.", "hse06_gap_eV": 0.38, "r2scan_rvv10_gap_without_spin_orbit_coupling_eV": 0.31, "spin_orbit_coupling_included": true, "bare_ionisation_energy_eV": 3.12, "bare_electron_affinity_eV": 2.74}, "fit": "1 cell of Ca₂Sn(101) on 2 of Ga₃PO₇(11-20), with [010] along [1-10-1], in 61.4 Å² and 158 atoms; the film is strained by +3.1% and −4.7% in the plane and +0.4% along its normal", "values": {"valence_offset_eV": 4.64, "conduction_offset_eV": -0.44, "work_of_separation_J_per_m2": 2.65, "shortest_distance_across_A": 2.19, "interface_dipole_eV": -0.81, "alignment": "straddling (type I), with the lower conduction edge in Ca₂Sn and the higher valence edge in Ca₂Sn"}, "standard_errors": {"valence_offset_eV": 0.03, "conduction_offset_eV": 0.03, "work_of_separation_J_per_m2": 0.04, "shortest_distance_across_A": 0.03, "interface_dipole_eV": 0.02}, "definitions": {"valence_offset_eV": "The film's valence edge less the substrate's.", "conduction_offset_eV": "The film's conduction edge less the substrate's.", "work_of_separation_J_per_m2": "The energy to part the interface into two relaxed slabs, with the film still strained.", "shortest_distance_across_A": "The shortest distance between an atom of the substrate and one of the film.", "interface_dipole_eV": "How far joining raises the film's levels against the substrate's, from where a common vacuum level puts them.", "standard_errors": "Rough allowances for tied endings or joined cells, a field in a slab, charge in r²SCAN's bands or a semimetal's gap on the k-mesh. They aren't statistical, and leave out the method's own error."}, "search": ["the learned potential PET-MAD, with D3's dispersion, relaxed 32 placings of 2 pairs of endings, and has a work of separation of 2.85 J/m² for this one, against its own bare slabs", "Ga₃PO₇ ends, before relaxing and in one cell of its face, in Ga, O₂ at 1.0 Å, GaPO₃ at 2.4 Å", "Ca₂Sn ends, before relaxing and in one cell of its face, in CaSn, Ca at 0.4 Å, Ca at 0.8 Å, Sn at 1.3 Å"], "other_endings": ["with Ga₃PO₇ ending in GaO₂, GaPO₃ at 1.5 Å, GaO₂ at 3.0 Å, the search's own cells rank 0.32 J/m² behind in the same DFT, and that pair was taken no further", "another pair of endings ties with the first, in this ranking or in the potential's alone, so its values could have come first"], "bonding": "shortest distance across 2.19 Å (Ca–O, the film's atom first); contacts within 1.17 times their covalent radii and 0.7 Å of both atoms' shortest: Ca–O 17.9 per nm² at 2.19–2.82 Å, Sn–Ga 4.9 per nm² at 2.55–2.98 Å, Ca–Ga 3.3 per nm² at 2.80–2.97 Å, Ca–P 1.6 per nm² at 2.96 Å", "structure": {"cell_A": [[5.078, 0.0, 0.0], [0.876, 12.082, 0.0], [0.0, 0.0, 56.0]], "symbols": "Ga O O Ga P O O O O O Ga Ga O O Ga P O O O O O Ga Ga O O Ga P O O O O O Ga Ga O O Ga P O O O O O Ga Ga O O Ga P O O O O O Ga Ga O O Ga P O O O O O Ga Ga O O Ga P O O O O O Ga Ga O O Ga P O O O O O Ga Ga O O Ga P O O O O O Ga Ga O O Ga P O O O O O Ga Sn Ca Ca Ca Sn Ca Ca Sn Ca Ca Ca Sn Sn Ca Ca Ca Sn Ca Ca Sn Ca Ca Ca Sn Sn Ca Ca Ca Sn Ca Ca Sn Ca Ca Ca Sn Sn Ca Ca Ca Sn Ca Ca Sn Ca Ca Ca Sn", "substrate_atoms": 110, "positions_from_the_learned_potential_A": [[3.35, 3.6, 6.95], [3.94, 5.16, 6.54], [1.84, 2.68, 6.89], [4.66, 5.54, 8.24], [1.05, 2.51, 8.24], [0.62, 1.08, 8.37], [3.32, 0.13, 8.27], [4.8, 3.3, 8.14], [1.91, 2.98, 9.38], [3.54, 5.05, 9.73], [4.3, 0.36, 9.76], [3.25, 3.47, 10.67], [4.46, 2.02, 10.69], [1.05, 5.53, 10.96], [0.55, 2.24, 12.19], [5.25, 5.5, 12.19], [4.55, 4.09, 12.19], [2.17, 3.16, 12.19], [1.14, 0.46, 12.19], [1.0, 5.54, 13.45], [4.49, 2.01, 13.69], [3.23, 3.42, 13.73], [4.28, 0.4, 14.6], [3.44, 5.03, 14.64], [2.05, 2.52, 14.87], [4.57, 5.26, 16.14], [1.22, 2.48, 16.14], [0.53, 1.07, 16.14], [3.22, 0.14, 16.14], [5.17, 3.49, 16.14], [2.05, 2.52, 17.4], [3.44, 5.03, 17.63], [4.28, 0.4, 17.67], [3.23, 3.42, 18.54], [4.49, 2.01, 18.58], [1.0, 5.54, 18.82], [0.55, 2.24, 20.08], [5.25, 5.5, 20.08], [4.55, 4.09, 20.08], [2.17, 3.16, 20.08], [1.14, 0.46, 20.08], [0.99, 5.53, 21.37], [4.46, 2.02, 21.59], [3.26, 3.5, 21.57], [4.27, 0.41, 22.46], [3.46, 5.11, 22.61], [1.85, 2.67, 22.49], [4.61, 5.36, 24.06], [1.29, 2.6, 23.88], [0.75, 1.17, 24.09], [3.33, 0.06, 24.01], [5.06, 3.43, 24.1], [2.33, 3.14, 24.87], [4.22, 5.02, 25.94], [4.2, 3.0, 26.02], [1.25, 9.65, 6.95], [1.84, 11.2, 6.54], [4.81, 8.72, 6.89], [2.56, 11.58, 8.24], [4.03, 8.55, 8.24], [3.6, 7.12, 8.37], [1.21, 6.17, 8.27], [2.7, 9.34, 8.14], [4.89, 9.02, 9.38], [1.44, 11.09, 9.73], [2.2, 6.4, 9.76], [1.15, 9.51, 10.67], [2.36, 8.06, 10.69], [4.02, 11.57, 10.96], [3.52, 8.28, 12.19], [3.15, 11.54, 12.19], [2.45, 10.13, 12.19], [5.14, 9.2, 12.19], [4.12, 6.51, 12.19], [3.98, 11.58, 13.45], [2.39, 8.05, 13.69], [1.13, 9.46, 13.73], [2.18, 6.44, 14.6], [1.34, 11.07, 14.64], [5.03, 8.56, 14.87], [2.47, 11.3, 16.14], [4.2, 8.52, 16.14], [3.5, 7.11, 16.14], [1.12, 6.18, 16.14], [3.07, 9.53, 16.14], [5.03, 8.56, 17.4], [1.34, 11.07, 17.63], [2.18, 6.44, 17.67], [1.13, 9.46, 18.54], [2.39, 8.05, 18.58], [3.98, 11.58, 18.82], [3.52, 8.28, 20.08], [3.15, 11.54, 20.08], [2.45, 10.13, 20.08], [5.14, 9.2, 20.08], [4.12, 6.51, 20.08], [3.97, 11.55, 21.37], [2.4, 8.04, 21.66], [1.15, 9.48, 21.59], [2.1, 6.42, 22.55], [1.34, 11.09, 22.53], [5.01, 8.6, 22.8], [2.51, 11.52, 23.91], [4.25, 8.59, 24.09], [3.8, 7.16, 24.48], [1.24, 6.06, 24.16], [2.93, 9.4, 24.08], [5.07, 9.14, 25.31], [1.94, 11.15, 25.65], [1.92, 9.33, 25.85], [4.71, 9.88, 49.24], [1.4, 0.01, 49.46], [4.59, 6.78, 48.79], [1.91, 3.87, 48.82], [4.43, 2.3, 48.27], [2.16, 9.1, 47.73], [4.89, 11.7, 46.71], [1.92, 6.21, 46.54], [4.39, 4.47, 45.95], [1.63, 1.92, 45.54], [4.66, 8.26, 45.27], [2.34, 10.81, 45.02], [4.18, 2.66, 43.41], [1.91, 5.24, 43.3], [4.89, 11.48, 43.03], [2.16, 8.88, 42.62], [4.64, 7.17, 42.1], [1.63, 1.81, 41.75], [4.37, 4.42, 40.69], [2.24, 11.14, 40.35], [4.72, 9.43, 39.82], [1.99, 6.83, 39.42], [4.09, 0.98, 39.15], [1.82, 3.57, 39.04], [4.54, 7.58, 37.29], [2.27, 10.17, 37.19], [4.37, 4.32, 36.92], [1.64, 1.73, 36.51], [4.12, 0.01, 35.99], [1.99, 6.74, 35.64], [4.73, 9.34, 34.58], [1.72, 3.98, 34.24], [4.2, 2.27, 33.71], [2.35, 11.75, 33.31], [4.45, 5.91, 33.04], [2.18, 8.5, 32.93], [3.97, 0.23, 31.31], [1.77, 3.03, 31.11], [4.68, 9.02, 30.73], [1.98, 6.5, 30.43], [4.5, 5.01, 30.08], [2.3, 11.5, 29.51], [4.22, 2.27, 28.92], [2.06, 8.55, 28.26], [4.49, 7.21, 26.91], [1.86, 4.99, 26.18], [4.86, 11.68, 26.07], [1.69, 1.84, 27.48]], "relaxed_positions_A": [[3.35, 3.6, 6.95], [3.94, 5.16, 6.54], [1.84, 2.68, 6.89], [4.66, 5.54, 8.24], [1.05, 2.51, 8.24], [0.62, 1.08, 8.37], [3.32, 0.13, 8.27], [4.8, 3.3, 8.14], [1.91, 2.98, 9.38], [3.54, 5.05, 9.73], [4.3, 0.36, 9.76], [3.25, 3.47, 10.67], [4.46, 2.02, 10.69], [1.05, 5.53, 10.96], [0.55, 2.24, 12.19], [5.25, 5.5, 12.19], [4.55, 4.09, 12.19], [2.17, 3.16, 12.19], [1.14, 0.46, 12.19], [1.0, 5.54, 13.45], [4.49, 2.01, 13.69], [3.23, 3.42, 13.73], [4.28, 0.4, 14.6], [3.44, 5.03, 14.64], [2.05, 2.52, 14.87], [4.57, 5.26, 16.14], [1.22, 2.48, 16.14], [0.53, 1.07, 16.14], [3.22, 0.14, 16.14], [5.17, 3.49, 16.14], [2.05, 2.52, 17.4], [3.44, 5.03, 17.63], [4.28, 0.4, 17.67], [3.23, 3.42, 18.54], [4.49, 2.01, 18.58], [1.0, 5.54, 18.82], [0.55, 2.24, 20.08], [5.25, 5.5, 20.08], [4.55, 4.09, 20.08], [2.17, 3.16, 20.08], [1.14, 0.46, 20.08], [1.0, 5.56, 21.36], [4.5, 2.0, 21.59], [3.25, 3.4, 21.59], [4.25, 0.37, 22.49], [3.39, 4.92, 22.68], [1.96, 2.37, 22.45], [4.66, 5.33, 24.01], [1.43, 2.45, 23.87], [0.6, 1.15, 24.06], [3.2, -0.01, 23.95], [5.52, 3.6, 24.12], [2.57, 2.64, 24.86], [4.29, 5.16, 25.96], [4.44, 3.89, 27.5], [1.25, 9.65, 6.95], [1.84, 11.2, 6.54], [4.81, 8.72, 6.89], [2.56, 11.58, 8.24], [4.03, 8.55, 8.24], [3.6, 7.12, 8.37], [1.21, 6.17, 8.27], [2.7, 9.34, 8.14], [4.89, 9.02, 9.38], [1.44, 11.09, 9.73], [2.2, 6.4, 9.76], [1.15, 9.51, 10.67], [2.36, 8.06, 10.69], [4.02, 11.57, 10.96], [3.52, 8.28, 12.19], [3.15, 11.54, 12.19], [2.45, 10.13, 12.19], [5.14, 9.2, 12.19], [4.12, 6.51, 12.19], [3.98, 11.58, 13.45], [2.39, 8.05, 13.69], [1.13, 9.46, 13.73], [2.18, 6.44, 14.6], [1.34, 11.07, 14.64], [5.03, 8.56, 14.87], [2.47, 11.3, 16.14], [4.2, 8.52, 16.14], [3.5, 7.11, 16.14], [1.12, 6.18, 16.14], [3.07, 9.53, 16.14], [5.03, 8.56, 17.4], [1.34, 11.07, 17.63], [2.18, 6.44, 17.67], [1.13, 9.46, 18.54], [2.39, 8.05, 18.58], [3.98, 11.58, 18.82], [3.52, 8.28, 20.08], [3.15, 11.54, 20.08], [2.45, 10.13, 20.08], [5.14, 9.2, 20.08], [4.12, 6.51, 20.08], [4.02, 11.55, 21.31], [2.38, 8.06, 21.62], [1.12, 9.48, 21.62], [2.19, 6.45, 22.57], [1.38, 11.1, 22.49], [4.9, 8.87, 22.86], [2.41, 11.37, 24.02], [4.16, 8.52, 24.12], [3.63, 7.06, 24.02], [1.18, 6.19, 24.08], [2.88, 9.39, 24.34], [5.03, 8.61, 25.39], [1.44, 11.18, 25.59], [1.64, 9.45, 26.09], [4.78, 9.41, 49.38], [1.47, -0.47, 49.6], [4.66, 6.31, 48.94], [1.98, 3.4, 48.96], [4.5, 1.83, 48.42], [2.23, 8.62, 47.88], [4.96, 11.23, 46.86], [1.99, 5.74, 46.69], [4.46, 4.0, 46.09], [1.7, 1.45, 45.68], [4.73, 7.79, 45.42], [2.42, 10.34, 45.17], [4.25, 2.19, 43.55], [1.98, 4.77, 43.44], [4.96, 11.01, 43.17], [2.23, 8.41, 42.77], [4.71, 6.7, 42.24], [1.7, 1.34, 41.9], [4.44, 3.95, 40.84], [2.31, 10.67, 40.5], [4.79, 8.96, 39.97], [2.06, 6.36, 39.57], [4.16, 0.51, 39.3], [1.89, 3.1, 39.19], [4.61, 7.11, 37.44], [2.34, 9.69, 37.33], [4.44, 3.85, 37.06], [1.71, 1.26, 36.66], [4.19, -0.46, 36.13], [2.06, 6.26, 35.79], [4.8, 8.87, 34.72], [1.79, 3.51, 34.39], [4.27, 1.8, 33.86], [2.42, 11.28, 33.46], [4.52, 5.44, 33.19], [2.25, 8.03, 33.08], [4.08, -0.23, 31.49], [1.84, 2.72, 31.32], [4.75, 8.75, 30.89], [2.04, 6.27, 30.43], [4.56, 4.68, 30.17], [2.49, 11.33, 29.44], [4.3, 1.75, 29.29], [2.07, 8.42, 28.39], [4.57, 7.13, 27.13], [1.99, 4.74, 25.66], [5.0, 12.97, 25.73], [1.8, 2.21, 27.83]], "largest_force_eV_per_A": 0.024}, "notes_on_the_results": {"warnings": ["The joined cell has rearranged, moving an atom of Ga in Ga₃PO₇ by 1.7 Å and an atom of Ca in Ca₂Sn by 2.9 Å, and another search could end elsewhere.", "The crystals have begun to react or mix, and the values include that. These atoms have lost at least half of their shortest bonds to their own crystal, and are bonded to the other: 1 Ga of Ga₃PO₇ (from O to Sn).", "Alone, the slab of Ga₃PO₇ has rearranged, moving an atom of Ga by 2.1 Å. Its bare levels are that slab's, and the work is measured against it.", "The method joins the film to the table's slab again only where under 0.5 J/m² of work is left, so this joined cell is the search's own, and may not be the lowest. A lower one would have a higher work, and could have another line-up and dipole.", "The comparison with measurements had each search's own bare slabs and joined cell, so it doesn't test a work that is found this way."]}, "run_times": ["structure search with the learned potential PET-MAD and D3 (158 atoms): 608 s on 16 vCPUs (AMD EPYC).", "r²SCAN+rVV10 potentials and edges of a bulk crystal in our DFT code, 2 runs (11 to 12 atoms): 7 to 20 s each on 16 vCPUs (AMD EPYC).", "HSE06 band edges of a bulk crystal in our DFT code, 2 runs (11 to 12 atoms): 11 to 13 s each on 16 vCPUs (AMD EPYC).", "r²SCAN+rVV10 relaxation of a slab in our DFT code, 6 runs (48 to 158 atoms): 65 to 2,599 s each on 16 vCPUs (AMD EPYC).", "r²SCAN+rVV10 single point of a slab in our DFT code, 5 runs (48 to 158 atoms): 25 to 219 s each on 16 vCPUs (AMD EPYC).", "r²SCAN+rVV10 single point of the table's slab in our DFT code (110 atoms): 124 s on 16 vCPUs (Intel Xeon).", "HSE06 band edges of Ga₃PO₇, at listed points and over the zone, in our DFT code (11 atoms): 16 s on 16 vCPUs (AMD EPYC).", "HSE06 band edges of Ca₂Sn, at listed points and over the zone, in our DFT code (12 atoms): 15 s on 16 vCPUs (AMD EPYC)."]}